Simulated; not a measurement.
{"series": "Diffusion of Sn in place of Si, with one Si vacancy, along grain boundaries of CoSi2 (fluorite)", "what_changes": "the boundary", "about": "These values are gathered from the members' own records, and the series may have further members that aren't given here. A pair of members is compared in the methods that have both. The methods disagree on it if two put it in opposite orders, each by more than any stated margin, and it's otherwise too close to tell if one is within that margin. Signs are counted likewise. A percentage is null where the mean size is within the margin. Agreement between methods doesn't show that they're right.", "quantities": [{"quantity": "migration barrier in the easiest direction, in eV", "methods_and_checks": ["r²SCAN forms and saddles in the DFT code, from a learned potential's search, with the other methods as single points on those structures, scaled to their own lattices. They're at 0 K, with one defect in a small periodic cell. Each migration barrier counts from the lowest state in its own cell, so a boundary that binds the mover can have a higher one than the crystal and still carry more. A migration barrier leaves out the cost of forming the defect. Antisites weren't sought beside a guest, while one of the host's own defects stands for any small group that was found with that atom less or more. Too few measurements could be compared to pass or fail our migration barriers in conducting compounds. The mean error of r²SCAN was 1.56 eV for 3 loosely measured activation energies of guests in films of TiN (205% of their size, with all of ours too high). Such measurements disagree widely, and a film may have open gaps between its grains. "], "members": [{"member": "Σ11 (113)[1-10] symmetric tilt boundary", "note": "At the boundary a lone Si vacancy's lowest form has antisites in r²SCAN. Those weren't sought systematically beside the guest, so the pair may be only metastable, and its values don't compare with that vacancy's.", "r²SCAN": 2.61, "PBEsol": 2.53, "RPBE": 2.27}, {"member": "Σ5 (310)[001] symmetric tilt boundary", "note": "At the boundary a lone Si vacancy's lowest form has antisites in r²SCAN. Those weren't sought systematically beside the guest, so the pair may be only metastable, and its values don't compare with that vacancy's.", "r²SCAN": 3.21, "PBEsol": 2.9, "RPBE": 2.76}], "agreement": {"margin": 0.05, "all methods": {"on_each_member's_sign": {"agree": 2, "disagree": 0}, "on_each_pair's_order": {"agree": 1, "disagree": 0}}, "PBEsol against r²SCAN": {"on_each_member's_sign": {"agree": 2, "disagree": 0}, "on_each_pair's_order": {"agree": 1, "disagree": 0}, "mean_difference": -0.195, "mean_absolute_difference_as_percent_of_the_mean_size": 6.7, "mean_absolute_difference_in_changes_between_members_as_percent_of_their_mean_size": 38.3}, "RPBE against r²SCAN": {"on_each_member's_sign": {"agree": 2, "disagree": 0}, "on_each_pair's_order": {"agree": 1, "disagree": 0}, "mean_difference": -0.395, "mean_absolute_difference_as_percent_of_the_mean_size": 13.6, "mean_absolute_difference_in_changes_between_members_as_percent_of_their_mean_size": 18.3}}}, {"quantity": "segregation energy of the lowest state, in eV (negative where it's bound)", "methods_and_checks": ["r²SCAN forms and saddles in the DFT code, from a learned potential's search, with the other methods as single points on those structures, scaled to their own lattices. They're at 0 K, with one defect in a small periodic cell. Each migration barrier counts from the lowest state in its own cell, so a boundary that binds the mover can have a higher one than the crystal and still carry more. A migration barrier leaves out the cost of forming the defect. Antisites weren't sought beside a guest, while one of the host's own defects stands for any small group that was found with that atom less or more. Too few measurements could be compared to pass or fail our migration barriers in conducting compounds. The mean error of r²SCAN was 1.56 eV for 3 loosely measured activation energies of guests in films of TiN (205% of their size, with all of ours too high). Such measurements disagree widely, and a film may have open gaps between its grains. "], "members": [{"member": "Σ11 (113)[1-10] symmetric tilt boundary", "note": "At the boundary a lone Si vacancy's lowest form has antisites in r²SCAN. Those weren't sought systematically beside the guest, so the pair may be only metastable, and its values don't compare with that vacancy's.", "r²SCAN": -2.63, "PBEsol": -2.48, "RPBE": -2.32}, {"member": "Σ5 (310)[001] symmetric tilt boundary", "note": "At the boundary a lone Si vacancy's lowest form has antisites in r²SCAN. Those weren't sought systematically beside the guest, so the pair may be only metastable, and its values don't compare with that vacancy's.", "r²SCAN": -2.64, "PBEsol": -2.3, "RPBE": -2.21}], "agreement": {"margin": 0.05, "all methods": {"on_each_member's_sign": {"agree": 2, "disagree": 0}, "on_each_pair's_order": {"agree": 0, "disagree": 0, "too_close_to_tell": 1}}, "PBEsol against r²SCAN": {"on_each_member's_sign": {"agree": 2, "disagree": 0}, "on_each_pair's_order": {"agree": 0, "disagree": 0, "too_close_to_tell": 1}, "mean_difference": 0.245, "mean_absolute_difference_as_percent_of_the_mean_size": 9.3, "mean_absolute_difference_in_changes_between_members_as_percent_of_their_mean_size": null}, "RPBE against r²SCAN": {"on_each_member's_sign": {"agree": 2, "disagree": 0}, "on_each_pair's_order": {"agree": 0, "disagree": 0, "too_close_to_tell": 1}, "mean_difference": 0.37, "mean_absolute_difference_as_percent_of_the_mean_size": 14.0, "mean_absolute_difference_in_changes_between_members_as_percent_of_their_mean_size": null}}}, {"quantity": "migration barrier in the easiest direction less the perfect crystal's, in eV", "methods_and_checks": ["r²SCAN forms and saddles in the DFT code, from a learned potential's search, with the other methods as single points on those structures, scaled to their own lattices. They're at 0 K, with one defect in a small periodic cell. Each migration barrier counts from the lowest state in its own cell, so a boundary that binds the mover can have a higher one than the crystal and still carry more. A migration barrier leaves out the cost of forming the defect. Antisites weren't sought beside a guest, while one of the host's own defects stands for any small group that was found with that atom less or more. Too few measurements could be compared to pass or fail our migration barriers in conducting compounds. The mean error of r²SCAN was 1.56 eV for 3 loosely measured activation energies of guests in films of TiN (205% of their size, with all of ours too high). Such measurements disagree widely, and a film may have open gaps between its grains. "], "members": [{"member": "Σ11 (113)[1-10] symmetric tilt boundary", "note": "At the boundary a lone Si vacancy's lowest form has antisites in r²SCAN. Those weren't sought systematically beside the guest, so the pair may be only metastable, and its values don't compare with that vacancy's.", "r²SCAN": 1.1, "PBEsol": 1.15, "RPBE": 0.99}, {"member": "Σ5 (310)[001] symmetric tilt boundary", "note": "At the boundary a lone Si vacancy's lowest form has antisites in r²SCAN. Those weren't sought systematically beside the guest, so the pair may be only metastable, and its values don't compare with that vacancy's.", "r²SCAN": 1.7, "PBEsol": 1.51, "RPBE": 1.48}], "agreement": {"margin": 0.05, "all methods": {"on_each_member's_sign": {"agree": 2, "disagree": 0}, "on_each_pair's_order": {"agree": 1, "disagree": 0}}, "PBEsol against r²SCAN": {"on_each_member's_sign": {"agree": 2, "disagree": 0}, "on_each_pair's_order": {"agree": 1, "disagree": 0}, "mean_difference": -0.07, "mean_absolute_difference_as_percent_of_the_mean_size": 8.6, "mean_absolute_difference_in_changes_between_members_as_percent_of_their_mean_size": 40.0}, "RPBE against r²SCAN": {"on_each_member's_sign": {"agree": 2, "disagree": 0}, "on_each_pair's_order": {"agree": 1, "disagree": 0}, "mean_difference": -0.165, "mean_absolute_difference_as_percent_of_the_mean_size": 11.8, "mean_absolute_difference_in_changes_between_members_as_percent_of_their_mean_size": 18.3}}}, {"quantity": "activation energy of that mover's dilute flux in the easiest direction less the perfect crystal's, in eV (with the segregation energy counted)", "methods_and_checks": ["r²SCAN forms and saddles in the DFT code, from a learned potential's search, with the other methods as single points on those structures, scaled to their own lattices. They're at 0 K, with one defect in a small periodic cell. Each migration barrier counts from the lowest state in its own cell, so a boundary that binds the mover can have a higher one than the crystal and still carry more. A migration barrier leaves out the cost of forming the defect. Antisites weren't sought beside a guest, while one of the host's own defects stands for any small group that was found with that atom less or more. Too few measurements could be compared to pass or fail our migration barriers in conducting compounds. The mean error of r²SCAN was 1.56 eV for 3 loosely measured activation energies of guests in films of TiN (205% of their size, with all of ours too high). Such measurements disagree widely, and a film may have open gaps between its grains. "], "members": [{"member": "Σ11 (113)[1-10] symmetric tilt boundary", "note": "At the boundary a lone Si vacancy's lowest form has antisites in r²SCAN. Those weren't sought systematically beside the guest, so the pair may be only metastable, and its values don't compare with that vacancy's.", "r²SCAN": -1.53, "PBEsol": -1.34, "RPBE": -1.32}, {"member": "Σ5 (310)[001] symmetric tilt boundary", "note": "At the boundary a lone Si vacancy's lowest form has antisites in r²SCAN. Those weren't sought systematically beside the guest, so the pair may be only metastable, and its values don't compare with that vacancy's.", "r²SCAN": -0.94, "PBEsol": -0.78, "RPBE": -0.73}], "agreement": {"margin": 0.05, "all methods": {"on_each_member's_sign": {"agree": 2, "disagree": 0}, "on_each_pair's_order": {"agree": 1, "disagree": 0}}, "PBEsol against r²SCAN": {"on_each_member's_sign": {"agree": 2, "disagree": 0}, "on_each_pair's_order": {"agree": 1, "disagree": 0}, "mean_difference": 0.175, "mean_absolute_difference_as_percent_of_the_mean_size": 14.2, "mean_absolute_difference_in_changes_between_members_as_percent_of_their_mean_size": 5.1}, "RPBE against r²SCAN": {"on_each_member's_sign": {"agree": 2, "disagree": 0}, "on_each_pair's_order": {"agree": 1, "disagree": 0}, "mean_difference": 0.21, "mean_absolute_difference_as_percent_of_the_mean_size": 17.0, "mean_absolute_difference_in_changes_between_members_as_percent_of_their_mean_size": 0.0}}}]}